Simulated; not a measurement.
{"material": "I4/mmm Pt₂Si(101) on Fm-3m CdF₂(110)", "family": "metals on semiconductors and insulators", "design": {"substrate": "CdF2", "film": "Pt2Si", "fit": 1}, "method": "One abrupt interface between two stoichiometric slabs in vacuum, at 0 K, with the film strained to the substrate. Indices are on the axes of each space group's standard setting. Each crystal was relaxed beforehand in r²SCAN+rVV10 in VASP. The learned potential PET-MAD ranked its faces and endings, and with D3 chose the arrangement, and but for magnetic metals and some other magnets set the film's thinning and inner displacements and each slab's far face, which DFT holds as they are. r²SCAN+rVV10 in our DFT code (PAW, 480 eV, dipole correction) relaxed up to 6 Å on each side of the interface, and the same atoms of each slab alone, for up to three pairs of endings. The values are those of the pair with the highest work of separation less the cost of its two cuts, which is the potential's less what the bare slabs gain in DFT. Band edges are those of the unstrained bulk crystals in HSE06, plus any spin–orbit shift from r²SCAN in VASP, lined up by the atoms' potentials in each slab's middle, and followed to the interface along any field there.", "check_against_measurements": {"summary": "The barriers were compared with published measurements on 249 pairs, whatever face was measured and with a pair's two barriers related by its measured gap, and were 0.45 eV off for electrons and 0.53 for holes (root mean square), with the largest misses on wide gaps. Their differences between two substrates under one metal beat predicting none, though for electrons only narrowly without the gaps of over 5 eV, but those between two metals on one substrate didn't: they were 0.44 eV off against 0.38, though 70% of those measured at 0.2 eV or more had the right sign. The works were compared with those of 62 pairs, mostly from liquid drops on ceramics or glass and then raised by 28% (the median by which the solid metals' calculated surface energies exceed their liquids' measured surface tensions), and were 0.76 J/m² too high on average, most of all on nitrides, SiC and diamond, and their differences were worse than predicting none (1.04 against 0.54 J/m²). The dipole is unchecked. Where two metals' barriers were calculated to differ by 0.65 eV or more, the measured difference was typically a third of that, so a ranking of metals is the calculation's, and may not hold in real contacts. The 25 electron barriers that were calculated at 0.6 eV or less, with 1.5 eV or more for holes, were 0.5 eV too low on average. About a fifth of the library was added after this comparison: most of its magnets, ordered alloys and semimetals, every crystal of over 24 atoms, and those with Pr, Nd or a noble gas. Eleven electron barriers with those metals, seven of them Cr's, were then 0.77 eV off, or 0.43 without Cr on BN, which was 2.2 eV too low. Three more were stopped unfinished.", "properties": {"electron barrier": {"bar": "missed, with an error in a change of substrate of 0.63 eV, against a bar of 0.40 and 1.31 for predicting no change", "least_change_taken_as_resolved": "0.65 eV"}, "hole barrier": {"bar": "missed, with an error in a change of substrate of 0.80 eV, against a bar of 0.40 and 1.71 for predicting no change", "least_change_taken_as_resolved": "0.8 eV"}}, "failed": {"a barrier's change between two metals on one substrate": "an error of 0.44 eV, against a bar of 0.40 and 0.38 for predicting no change", "work of separation": "an error in a change of 1.04 J/m², against a bar of 0.45 and 0.54 for predicting no change"}}, "known_limit": "Against measurements of liquid metals on crystals with a gap, this method's works of separation did worse than predicting no change. They are those of ideal, clean faces, and can be many times the measured ones, above all on diamond, SiC and nitrides. Our DFT code often warns that a k-mesh, which is shifted off Γ, lacks the crystal's symmetry. For 107 bulk crystals with that warning, the HSE06 gaps were within 0.1 eV of VASP's. Its effect on the slabs is untested.", "warnings": ["Nothing tests how far the two crystals would react in time, or whether this interface could be grown. Other faces, endings or oxygen contents can give very different values."], "substrate": {"formula": "CdF2", "space_group": "Fm-3m", "lattice_lengths_A": [5.378, 5.378, 5.378], "face": "(110)", "cells_in_the_ending": 1, "outer_planes_before_relaxing": "CdF₂, CdF₂ at 1.9 Å", "on_the_relaxed_bare_face": "each element's outermost atom lies at a depth of 0.0 Å for F and 0.2 Å for Cd", "hse06_gap_eV": 5.22, "r2scan_rvv10_gap_without_spin_orbit_coupling_eV": 3.74, "spin_orbit_coupling_included": true, "bare_ionisation_energy_eV": 8.98, "bare_electron_affinity_eV": 3.76}, "film": {"formula": "Pt2Si", "space_group": "I4/mmm", "lattice_lengths_A": [3.938, 3.938, 5.954], "face": "(101)", "cells_in_the_ending": 1, "outer_planes_before_relaxing": "Pt, Si at 0.8 Å, Pt at 1.6 Å", "on_the_relaxed_bare_face": "each element's outermost atom lies at a depth of 0.0 Å for Pt and 0.6 Å for Si", "note": "The lattice lengths are the unstrained crystal's, and the bare levels the strained film's.", "bare_work_function_eV": 4.94}, "fit": "6 cells of Pt₂Si(101) on 4 of CdF₂(110), with [010] along [1-10], in 81.8 Å² and 192 atoms; the film is strained by +0.5% and −3.4% in the plane and +2.2% along its normal", "values": {"electron_barrier_eV": 1.08, "hole_barrier_eV": 4.14, "work_of_separation_J_per_m2": 0.89, "shortest_distance_across_A": 2.52, "interface_dipole_eV": 0.1}, "standard_errors": {}, "definitions": {"electron_barrier_eV": "The substrate's conduction edge less the Fermi level.", "hole_barrier_eV": "The Fermi level less the substrate's valence edge.", "work_of_separation_J_per_m2": "The energy to part the interface into two relaxed slabs, with the film still strained.", "shortest_distance_across_A": "The shortest distance between an atom of the substrate and one of the film.", "interface_dipole_eV": "How far joining raises the film's levels against the substrate's, from where a common vacuum level puts them."}, "search": ["the learned potential PET-MAD, with D3's dispersion, relaxed 32 placings, and has a work of separation of 1.03 J/m² for this one", "CdF₂ ends, before relaxing and in one cell of its face, in CdF₂, CdF₂ at 1.9 Å", "Pt₂Si ends, before relaxing and in one cell of its face, in Pt, Si at 0.8 Å, Pt at 1.6 Å"], "other_endings": [], "bonding": "shortest distance across 2.52 Å (Pt–F, the film's atom first); contacts within 1.17 times their covalent radii and 0.7 Å of both atoms' shortest: Pt–Cd 4.9 per nm² at 2.78–2.81 Å", "structure": {"cell_A": [[3.803, 0.0, 0.0], [0.0, 21.514, 0.0], [0.0, 0.0, 44.8]], "symbols": "Cd F F Cd F F Cd F F Cd F F Cd F F Cd F F Cd F F Cd F F Cd F F Cd F F Cd F F Cd F F Cd F F Cd F F Cd F F Cd F F Cd F F Cd F F Cd F F Cd F F Cd F F Cd F F Cd F F Cd F F Cd F F Cd F F Cd F F Cd F F Cd F F Cd F F Cd F F Cd F F Cd F F Cd F F Cd F F Cd F F Cd F F Cd F F Cd F F Cd F F Pt Si Pt Pt Si Pt Pt Si Pt Pt Si Pt Pt Si Pt Pt Si Pt Pt Si Pt Pt Si Pt Pt Si Pt Pt Si Pt Pt Si Pt Pt Si Pt Pt Si Pt Pt Si Pt Pt Si Pt Pt Si Pt Pt Si Pt Pt Si Pt Pt Si Pt Pt Si Pt Pt Si Pt Pt Si Pt Pt Si Pt Pt Si Pt", "substrate_atoms": 120, "positions_from_the_learned_potential_A": [[1.9, 2.69, 7.2], [3.8, 3.96, 7.01], [0.0, 1.42, 7.01], [3.8, 21.51, 8.85], [1.9, 1.32, 8.99], [1.9, 4.06, 8.99], [1.9, 2.69, 10.87], [3.8, 4.03, 10.83], [3.8, 1.34, 10.83], [0.0, 5.38, 12.74], [1.9, 1.34, 12.74], [1.9, 4.03, 12.74], [1.9, 2.69, 14.64], [0.0, 4.03, 14.64], [0.0, 1.34, 14.64], [0.0, 0.0, 16.54], [1.9, 1.34, 16.54], [1.9, 4.03, 16.54], [1.9, 2.69, 18.44], [0.0, 4.03, 18.44], [0.0, 1.34, 18.44], [0.01, 21.51, 20.3], [1.9, 1.35, 20.37], [1.92, 4.02, 20.34], [1.91, 2.69, 22.24], [0.01, 4.01, 22.19], [3.79, 1.36, 22.25], [3.78, 0.04, 24.04], [1.82, 1.35, 24.24], [1.93, 4.03, 24.13], [1.9, 8.07, 7.2], [3.8, 9.34, 7.01], [0.0, 6.8, 7.01], [3.8, 5.38, 8.85], [1.9, 6.7, 8.99], [1.9, 9.44, 8.99], [1.9, 8.07, 10.87], [3.8, 9.41, 10.83], [3.8, 6.72, 10.83], [0.0, 10.76, 12.74], [1.9, 6.72, 12.74], [1.9, 9.41, 12.74], [1.9, 8.07, 14.64], [0.0, 9.41, 14.64], [0.0, 6.72, 14.64], [0.0, 5.38, 16.54], [1.9, 6.72, 16.54], [1.9, 9.41, 16.54], [1.9, 8.07, 18.44], [0.0, 9.41, 18.44], [0.0, 6.72, 18.44], [0.01, 5.38, 20.28], [1.91, 6.75, 20.37], [1.89, 9.4, 20.39], [1.91, 8.07, 22.28], [0.01, 9.41, 22.27], [0.01, 6.74, 22.22], [0.04, 5.34, 23.97], [1.89, 6.69, 24.16], [1.93, 9.45, 24.22], [1.9, 13.45, 7.2], [3.8, 14.72, 7.01], [0.0, 12.17, 7.01], [3.8, 10.76, 8.85], [1.9, 12.08, 8.99], [1.9, 14.82, 8.99], [1.9, 13.45, 10.87], [3.8, 14.79, 10.83], [3.8, 12.1, 10.83], [0.0, 16.14, 12.74], [1.9, 12.1, 12.74], [1.9, 14.79, 12.74], [1.9, 13.45, 14.64], [0.0, 14.79, 14.64], [0.0, 12.1, 14.64], [0.0, 10.76, 16.54], [1.9, 12.1, 16.54], [1.9, 14.79, 16.54], [1.9, 13.45, 18.44], [0.0, 14.79, 18.44], [0.0, 12.1, 18.44], [3.8, 10.76, 20.29], [1.9, 12.09, 20.36], [1.93, 14.79, 20.34], [1.89, 13.45, 22.23], [3.78, 14.78, 22.17], [0.01, 12.1, 22.23], [0.0, 10.8, 24.04], [1.95, 12.1, 24.2], [1.88, 14.78, 24.14], [1.9, 18.83, 7.2], [3.8, 20.1, 7.01], [0.0, 17.55, 7.01], [3.8, 16.13, 8.85], [1.9, 17.45, 8.99], [1.9, 20.19, 8.99], [1.9, 18.82, 10.87], [3.8, 20.17, 10.83], [3.8, 17.48, 10.83], [0.0, 0.0, 12.74], [1.9, 17.48, 12.74], [1.9, 20.17, 12.74], [1.9, 18.82, 14.64], [0.0, 20.17, 14.64], [0.0, 17.48, 14.64], [0.0, 16.14, 16.54], [1.9, 17.48, 16.54], [1.9, 20.17, 16.54], [1.9, 18.82, 18.44], [0.0, 20.17, 18.44], [0.0, 17.48, 18.44], [0.02, 16.14, 20.28], [1.91, 17.49, 20.38], [1.92, 20.16, 20.38], [1.9, 18.82, 22.28], [0.0, 20.16, 22.26], [0.01, 17.48, 22.22], [3.77, 16.08, 23.97], [1.91, 17.42, 24.16], [1.88, 20.23, 24.2], [2.9, 17.7, 37.79], [1.0, 18.94, 37.23], [1.0, 16.5, 36.26], [1.0, 18.87, 34.67], [1.0, 16.54, 33.81], [2.9, 17.79, 32.98], [1.0, 16.66, 31.33], [2.91, 17.91, 30.49], [1.0, 19.16, 29.64], [2.89, 17.97, 28.04], [1.0, 19.14, 27.1], [0.98, 16.79, 26.48], [2.9, 3.36, 37.79], [1.0, 4.59, 37.23], [1.0, 2.16, 36.26], [1.0, 4.53, 34.67], [1.0, 2.19, 33.81], [2.9, 3.44, 32.98], [1.0, 2.31, 31.33], [2.91, 3.57, 30.48], [1.01, 4.82, 29.62], [2.89, 3.6, 28.01], [0.99, 4.79, 27.08], [0.97, 2.44, 26.39], [1.0, 21.29, 37.79], [2.9, 1.01, 37.23], [2.9, 20.09, 36.26], [2.9, 0.94, 34.67], [2.9, 20.12, 33.81], [1.0, 21.37, 32.98], [2.9, 20.24, 31.33], [1.0, 21.49, 30.49], [2.89, 1.24, 29.63], [1.0, 0.04, 28.04], [2.89, 1.24, 27.1], [2.94, 20.39, 26.48], [2.9, 10.53, 37.79], [1.0, 11.76, 37.23], [1.0, 9.33, 36.26], [1.0, 11.7, 34.67], [1.0, 9.37, 33.81], [2.9, 10.61, 32.98], [1.0, 9.49, 31.33], [2.91, 10.74, 30.49], [1.01, 11.99, 29.63], [2.9, 10.78, 28.03], [1.01, 11.99, 27.1], [0.95, 9.64, 26.46], [1.0, 6.95, 37.79], [2.9, 8.18, 37.23], [2.9, 5.75, 36.26], [2.9, 8.11, 34.67], [2.9, 5.78, 33.81], [1.0, 7.03, 32.98], [2.9, 5.9, 31.33], [1.0, 7.15, 30.49], [2.9, 8.41, 29.65], [1.01, 7.22, 28.04], [2.9, 8.4, 27.11], [2.92, 6.04, 26.5], [1.0, 14.12, 37.79], [2.9, 15.35, 37.23], [2.9, 12.92, 36.26], [2.9, 15.28, 34.67], [2.9, 12.95, 33.81], [1.0, 14.2, 32.98], [2.9, 13.07, 31.33], [1.0, 14.32, 30.48], [2.9, 15.57, 29.62], [1.01, 14.36, 28.01], [2.91, 15.54, 27.08], [2.94, 13.19, 26.41]], "relaxed_positions_A": [[1.9, 2.69, 7.2], [3.8, 3.96, 7.01], [0.0, 1.42, 7.01], [3.8, 21.51, 8.85], [1.9, 1.32, 8.99], [1.9, 4.06, 8.99], [1.9, 2.69, 10.87], [3.8, 4.03, 10.83], [3.8, 1.34, 10.83], [0.0, 5.38, 12.74], [1.9, 1.34, 12.74], [1.9, 4.03, 12.74], [1.9, 2.69, 14.64], [0.0, 4.03, 14.64], [0.0, 1.34, 14.64], [0.0, 0.0, 16.54], [1.9, 1.34, 16.54], [1.9, 4.03, 16.54], [1.9, 2.69, 18.44], [0.0, 4.03, 18.44], [0.0, 1.34, 18.44], [-0.01, 21.5, 20.32], [1.89, 1.34, 20.35], [1.9, 4.03, 20.33], [1.89, 2.69, 22.25], [0.0, 4.02, 22.18], [3.78, 1.34, 22.24], [3.78, 0.01, 24.05], [1.84, 1.35, 24.19], [1.91, 4.03, 24.1], [1.9, 8.07, 7.2], [3.8, 9.34, 7.01], [0.0, 6.8, 7.01], [3.8, 5.38, 8.85], [1.9, 6.7, 8.99], [1.9, 9.44, 8.99], [1.9, 8.07, 10.87], [3.8, 9.41, 10.83], [3.8, 6.72, 10.83], [0.0, 10.76, 12.74], [1.9, 6.72, 12.74], [1.9, 9.41, 12.74], [1.9, 8.07, 14.64], [0.0, 9.41, 14.64], [0.0, 6.72, 14.64], [0.0, 5.38, 16.54], [1.9, 6.72, 16.54], [1.9, 9.41, 16.54], [1.9, 8.07, 18.44], [0.0, 9.41, 18.44], [0.0, 6.72, 18.44], [0.0, 5.38, 20.31], [1.9, 6.73, 20.33], [1.91, 9.4, 20.35], [1.91, 8.06, 22.28], [0.02, 9.41, 22.23], [-0.01, 6.73, 22.19], [0.02, 5.35, 24.0], [1.88, 6.68, 24.1], [1.95, 9.45, 24.15], [1.9, 13.45, 7.2], [3.8, 14.72, 7.01], [0.0, 12.17, 7.01], [3.8, 10.76, 8.85], [1.9, 12.08, 8.99], [1.9, 14.82, 8.99], [1.9, 13.45, 10.87], [3.8, 14.79, 10.83], [3.8, 12.1, 10.83], [0.0, 16.14, 12.74], [1.9, 12.1, 12.74], [1.9, 14.79, 12.74], [1.9, 13.45, 14.64], [0.0, 14.79, 14.64], [0.0, 12.1, 14.64], [0.0, 10.76, 16.54], [1.9, 12.1, 16.54], [1.9, 14.79, 16.54], [1.9, 13.45, 18.44], [0.0, 14.79, 18.44], [0.0, 12.1, 18.44], [3.81, 10.75, 20.32], [1.91, 12.1, 20.34], [1.9, 14.79, 20.32], [1.91, 13.45, 22.25], [3.8, 14.77, 22.17], [0.02, 12.1, 22.23], [0.02, 10.79, 24.06], [1.96, 12.11, 24.17], [1.89, 14.79, 24.1], [1.9, 18.83, 7.2], [3.8, 20.1, 7.01], [0.0, 17.55, 7.01], [3.8, 16.13, 8.85], [1.9, 17.45, 8.99], [1.9, 20.19, 8.99], [1.9, 18.82, 10.87], [3.8, 20.17, 10.83], [3.8, 17.48, 10.83], [0.0, 0.0, 12.74], [1.9, 17.48, 12.74], [1.9, 20.17, 12.74], [1.9, 18.82, 14.64], [0.0, 20.17, 14.64], [0.0, 17.48, 14.64], [0.0, 16.14, 16.54], [1.9, 17.48, 16.54], [1.9, 20.17, 16.54], [1.9, 18.82, 18.44], [0.0, 20.17, 18.44], [0.0, 17.48, 18.44], [0.0, 16.14, 20.31], [1.9, 17.49, 20.33], [1.9, 20.16, 20.34], [1.9, 18.82, 22.28], [-0.01, 20.16, 22.22], [0.01, 17.48, 22.19], [3.78, 16.1, 24.0], [1.94, 17.44, 24.11], [1.86, 20.21, 24.13], [2.89, 17.72, 37.8], [0.99, 18.96, 37.24], [0.99, 16.53, 36.27], [0.99, 18.89, 34.68], [0.99, 16.56, 33.82], [2.89, 17.81, 32.98], [0.99, 16.68, 31.34], [2.89, 17.92, 30.49], [0.99, 19.18, 29.64], [2.88, 17.99, 28.03], [0.99, 19.17, 27.12], [0.96, 16.79, 26.52], [2.89, 3.38, 37.8], [0.99, 4.61, 37.24], [0.99, 2.18, 36.27], [0.99, 4.55, 34.68], [0.99, 2.21, 33.82], [2.89, 3.46, 32.98], [0.99, 2.33, 31.34], [2.9, 3.58, 30.48], [1.0, 4.83, 29.62], [2.89, 3.59, 27.99], [0.99, 4.78, 27.1], [0.97, 2.45, 26.33], [0.99, 21.31, 37.8], [2.89, 1.03, 37.24], [2.89, 20.11, 36.27], [2.89, 0.96, 34.68], [2.89, 20.14, 33.82], [0.99, 21.39, 32.98], [2.89, 20.26, 31.34], [0.99, 21.51, 30.49], [2.89, 1.25, 29.64], [1.0, 0.06, 28.02], [2.9, 1.26, 27.11], [2.93, 20.41, 26.48], [2.89, 10.55, 37.8], [0.99, 11.78, 37.24], [0.99, 9.35, 36.27], [0.99, 11.72, 34.68], [0.99, 9.39, 33.82], [2.89, 10.64, 32.98], [0.99, 9.51, 31.34], [2.89, 10.76, 30.49], [0.99, 12.0, 29.64], [2.88, 10.81, 28.02], [0.98, 12.01, 27.12], [0.94, 9.66, 26.45], [0.99, 6.97, 37.8], [2.89, 8.2, 37.24], [2.89, 5.77, 36.27], [2.89, 8.13, 34.68], [2.89, 5.8, 33.82], [0.99, 7.05, 32.98], [2.89, 5.92, 31.34], [0.99, 7.17, 30.49], [2.89, 8.42, 29.65], [1.0, 7.24, 28.03], [2.89, 8.42, 27.12], [2.92, 6.03, 26.54], [0.99, 14.14, 37.8], [2.89, 15.37, 37.24], [2.89, 12.94, 36.27], [2.89, 15.3, 34.68], [2.89, 12.97, 33.82], [0.99, 14.22, 32.98], [2.89, 13.09, 31.34], [0.98, 14.34, 30.48], [2.88, 15.58, 29.62], [0.99, 14.36, 27.99], [2.89, 15.54, 27.1], [2.9, 13.21, 26.35]], "largest_force_eV_per_A": 0.031}, "run_times": ["structure search with the learned potential PET-MAD and D3 (192 atoms): 693 s on 16 vCPUs (AMD EPYC).", "r²SCAN+rVV10 potentials and edges of a bulk crystal in our DFT code (3 atoms): 8 s on 16 vCPUs (AMD EPYC).", "HSE06 band edges of a bulk crystal in our DFT code (3 atoms): 5 s on 16 vCPUs (AMD EPYC).", "r²SCAN+rVV10 relaxation of a slab in our DFT code, 3 runs (72 to 192 atoms): 142 to 1,401 s each on 16 vCPUs (AMD EPYC, Intel Xeon).", "r²SCAN+rVV10 single point of a slab in our DFT code (192 atoms): 371 s on 60 vCPUs (Intel Xeon).", "r²SCAN+rVV10 single point of a slab in our DFT code, 2 runs (72 to 120 atoms): 71 to 119 s each on 16 vCPUs (AMD EPYC)."]}